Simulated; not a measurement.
{"material": "P6/mmm SrAg₅(0001) on P4bm Ba₂TiSi₂O₈(100)", "family": "metals on semiconductors and insulators", "design": {"substrate": "Ba2TiSi2O8", "film": "SrAg5", "fit": 1}, "method": "One abrupt interface between two stoichiometric slabs in vacuum, at 0 K, with the film strained to the substrate. Indices are on the axes of each space group's standard setting. Each crystal was relaxed beforehand in r²SCAN+rVV10 in VASP. The learned potential PET-MAD ranked its faces and endings, and with D3 chose the arrangement, and but for magnetic metals and some other magnets set the film's thinning and inner displacements and each slab's far face, which DFT holds as they are. r²SCAN+rVV10 in our DFT code (PAW, 480 eV, dipole correction) relaxed up to 6 Å on each side of the interface, and the same atoms of each slab alone, for up to three pairs of endings. The values are those of the pair with the highest work of separation less the cost of its two cuts, which is the potential's less what the bare slabs gain in DFT. Band edges are those of the unstrained bulk crystals in HSE06, plus any spin–orbit shift from r²SCAN in VASP, lined up by the atoms' potentials in each slab's middle, and followed to the interface along any field there.", "check_against_measurements": {"summary": "The barriers were compared with published measurements on 249 pairs, whatever face was measured and with a pair's two barriers related by its measured gap, and were 0.45 eV off for electrons and 0.53 for holes (root mean square), with the largest misses on wide gaps. Their differences between two substrates under one metal beat predicting none, though for electrons only narrowly without the gaps of over 5 eV, but those between two metals on one substrate didn't: they were 0.44 eV off against 0.38, though 70% of those measured at 0.2 eV or more had the right sign. The works were compared with those of 62 pairs, mostly from liquid drops on ceramics or glass and then raised by 28% (the median by which the solid metals' calculated surface energies exceed their liquids' measured surface tensions), and were 0.76 J/m² too high on average, most of all on nitrides, SiC and diamond, and their differences were worse than predicting none (1.04 against 0.54 J/m²). The dipole is unchecked. Where two metals' barriers were calculated to differ by 0.65 eV or more, the measured difference was typically a third of that, so a ranking of metals is the calculation's, and may not hold in real contacts. The 25 electron barriers that were calculated at 0.6 eV or less, with 1.5 eV or more for holes, were 0.5 eV too low on average. About a fifth of the library was added after this comparison: most of its magnets, ordered alloys and semimetals, every crystal of over 24 atoms, and those with Pr, Nd or a noble gas. Eleven electron barriers with those metals, seven of them Cr's, were then 0.77 eV off, or 0.43 without Cr on BN, which was 2.2 eV too low. Three more were stopped unfinished.", "properties": {"electron barrier": {"bar": "missed, with an error in a change of substrate of 0.63 eV, against a bar of 0.40 and 1.31 for predicting no change", "least_change_taken_as_resolved": "0.65 eV"}, "hole barrier": {"bar": "missed, with an error in a change of substrate of 0.80 eV, against a bar of 0.40 and 1.71 for predicting no change", "least_change_taken_as_resolved": "0.8 eV"}}, "failed": {"a barrier's change between two metals on one substrate": "an error of 0.44 eV, against a bar of 0.40 and 0.38 for predicting no change", "work of separation": "an error in a change of 1.04 J/m², against a bar of 0.45 and 0.54 for predicting no change"}}, "known_limit": "Against measurements of liquid metals on crystals with a gap, this method's works of separation did worse than predicting no change. They are those of ideal, clean faces, and can be many times the measured ones, above all on diamond, SiC and nitrides.", "warnings": ["Only those faces of Ba₂TiSi₂O₈ that have small cells were tried, so it may have one of lower energy.", "Nothing tests how far the two crystals would react in time, or whether this interface could be grown. Other faces, endings or oxygen contents can give very different values."], "substrate": {"formula": "Ba2TiSi2O8", "space_group": "P4bm", "lattice_lengths_A": [8.534, 8.534, 5.156], "face": "(100)", "cells_in_the_ending": 1, "outer_planes_before_relaxing": "O, Ba at 1.0 Å, SiO at 1.4 Å, O at 1.8 Å", "on_the_relaxed_bare_face": "each element's outermost atom lies at a depth of 0.0 Å for O, 0.8 Å for Ba, 1.2 Å for Si and 2.6 Å for Ti", "hse06_gap_eV": 5.86, "r2scan_rvv10_gap_without_spin_orbit_coupling_eV": 4.41, "spin_orbit_coupling_included": true, "bare_ionisation_energy_eV": 7.6, "bare_electron_affinity_eV": 1.73}, "film": {"formula": "SrAg5", "space_group": "P6/mmm", "lattice_lengths_A": [5.697, 5.697, 4.548], "face": "(0001)", "cells_in_the_ending": 1, "outer_planes_before_relaxing": "SrAg₂, Ag₃ at 2.3 Å", "on_the_relaxed_bare_face": "each element's outermost atom lies at a depth of 0.0 Å for Ag and 0.2 Å for Sr", "note": "The lattice lengths are the unstrained crystal's, and the bare levels the strained film's.", "bare_work_function_eV": 3.59}, "fit": "3 cells of SrAg₅(0001) on 2 of Ba₂TiSi₂O₈(100), with [01-10] along [01-1], in 88.0 Å² and 184 atoms; the film is strained by +4.5% and −0.1% in the plane and −1.7% along its normal", "values": {"electron_barrier_eV": 0.96, "hole_barrier_eV": 4.9, "work_of_separation_J_per_m2": 0.78, "shortest_distance_across_A": 2.26, "interface_dipole_eV": 0.89}, "standard_errors": {}, "definitions": {"electron_barrier_eV": "The substrate's conduction edge less the Fermi level.", "hole_barrier_eV": "The Fermi level less the substrate's valence edge.", "work_of_separation_J_per_m2": "The energy to part the interface into two relaxed slabs, with the film still strained.", "shortest_distance_across_A": "The shortest distance between an atom of the substrate and one of the film.", "interface_dipole_eV": "How far joining raises the film's levels against the substrate's, from where a common vacuum level puts them."}, "search": ["the learned potential PET-MAD, with D3's dispersion, relaxed 32 placings of 2 pairs of endings, and has a work of separation of 0.90 J/m² for this one", "Ba₂TiSi₂O₈ ends, before relaxing and in one cell of its face, in O, Ba at 1.0 Å, SiO at 1.4 Å, O at 1.8 Å", "SrAg₅ ends, before relaxing and in one cell of its face, in SrAg₂, Ag₃ at 2.3 Å"], "other_endings": ["in the same DFT with SrAg₅ ending in Ag₃, SrAg₂ at 2.3 Å, which ranks 0.22 J/m² behind: electron barrier 1.39 eV, hole barrier 4.47 eV, dipole +1.00 eV and work of separation 0.55 J/m², with a bare work function of 4.13 eV for SrAg₅ and Ag–O nearest across (its joined cell's furthest atom, of O, moved 0.52 Å)"], "bonding": "shortest distance across 2.26 Å (Ag–O, the film's atom first); contacts within 1.17 times their covalent radii and 0.7 Å of both atoms' shortest: Ag–O 1.1 per nm² at 2.26 Å, Sr–O 4.5 per nm² at 2.35–2.77 Å, Ag–Ba 3.4 per nm² at 3.24–4.03 Å", "structure": {"cell_A": [[5.156, 8.534, 0.0], [-5.156, 8.534, 0.0], [0.0, 0.0, 48.0]], "symbols": "O Ba Si O O Ti O O O O Si Ba O O Ba Si O O Ti O O O O Si Ba O O Ba Si O O Ti O O O O Si Ba O O Ba Si O O Ti O O O O Si Ba O O Ba Si O O Ti O O O O Si Ba O O Ba Si O O Ti O O O O Si Ba O O Ba Si O O Ti O O O O Si Ba O O Ba Si O O Ti O O O O Si Ba O O Ba Si O O Ti O O O O Si Ba O O Ba Si O O Ti O O O O Si Ba O Ag Ag Ag Sr Ag Ag Ag Ag Ag Sr Ag Ag Ag Ag Ag Sr Ag Ag Ag Ag Ag Sr Ag Ag Ag Ag Ag Sr Ag Ag Ag Ag Ag Sr Ag Ag Ag Ag Ag Sr Ag Ag Ag Ag Ag Sr Ag Ag Ag Ag Ag Sr Ag Ag", "substrate_atoms": 130, "positions_from_the_learned_potential_A": [[-2.17, 13.29, 6.64], [-0.14, 12.03, 7.38], [2.45, 5.61, 7.86], [0.86, 5.6, 8.06], [3.02, 7.14, 8.14], [-2.57, 8.61, 9.22], [-4.22, 8.64, 9.5], [-2.07, 13.23, 9.21], [-2.0, 10.5, 9.22], [0.94, 3.3, 9.98], [-2.62, 11.86, 9.98], [0.02, 14.41, 10.47], [3.29, 7.96, 10.83], [-1.98, 11.98, 11.48], [0.01, 10.12, 11.78], [2.62, 7.44, 12.24], [1.04, 7.46, 12.29], [3.33, 6.03, 12.63], [-2.39, 12.8, 13.29], [1.06, 4.27, 13.29], [-1.91, 8.53, 13.29], [-1.83, 11.04, 13.95], [-4.1, 9.61, 14.36], [-2.51, 9.63, 14.38], [-0.01, 15.59, 14.76], [-1.83, 13.46, 15.05], [-1.83, 9.19, 15.79], [-0.01, 11.32, 16.08], [2.64, 5.36, 16.46], [1.05, 5.34, 16.48], [3.33, 6.77, 16.89], [-2.39, 8.53, 17.55], [-4.09, 8.53, 17.55], [-1.91, 12.8, 17.55], [-1.83, 10.3, 18.21], [1.05, 3.19, 18.63], [-2.51, 11.71, 18.65], [-0.01, 14.28, 19.03], [3.33, 7.88, 19.32], [-1.83, 12.14, 20.05], [-0.01, 10.01, 20.34], [2.64, 7.44, 20.73], [1.05, 7.46, 20.75], [3.33, 6.03, 21.16], [-2.39, 12.8, 21.82], [1.06, 4.27, 21.82], [-1.91, 8.53, 21.82], [-1.83, 11.04, 22.48], [-4.12, 9.6, 22.86], [-2.54, 9.63, 22.86], [0.02, 15.46, 23.16], [-1.9, 13.58, 23.63], [-1.92, 9.1, 24.3], [-0.01, 11.15, 24.71], [2.56, 5.21, 25.08], [0.96, 5.19, 25.04], [3.13, 6.6, 25.81], [-2.55, 8.5, 25.96], [-4.24, 8.47, 25.86], [-2.05, 12.47, 25.99], [-2.0, 10.02, 26.92], [1.04, 3.03, 27.43], [-2.5, 11.54, 27.35], [-0.01, 14.17, 27.36], [-1.7, 12.26, 28.53], [-2.17, 4.75, 6.64], [-0.14, 3.49, 7.38], [-2.71, 5.61, 7.86], [0.86, 14.14, 8.06], [-2.14, 7.14, 8.14], [2.59, 8.61, 9.22], [0.94, 8.64, 9.5], [-2.07, 4.7, 9.21], [3.16, 10.5, 9.22], [0.94, 11.83, 9.98], [2.53, 11.86, 9.98], [0.02, 5.88, 10.47], [-1.87, 7.96, 10.83], [-1.98, 3.44, 11.48], [0.01, 1.59, 11.78], [-2.54, 7.44, 12.24], [-4.11, 7.46, 12.29], [-1.83, 6.03, 12.63], [-2.39, 4.27, 13.29], [1.06, 12.8, 13.29], [3.25, 8.53, 13.29], [3.33, 11.04, 13.95], [1.05, 9.61, 14.36], [2.64, 9.63, 14.38], [-0.01, 7.06, 14.76], [-1.83, 4.93, 15.05], [3.33, 9.19, 15.79], [-0.01, 2.79, 16.08], [-2.51, 5.36, 16.46], [1.05, 13.88, 16.48], [-1.83, 6.77, 16.89], [2.76, 8.53, 17.55], [1.06, 8.53, 17.55], [-1.91, 4.27, 17.55], [3.33, 10.3, 18.21], [1.05, 11.73, 18.63], [2.64, 11.71, 18.65], [-0.01, 5.75, 19.03], [-1.83, 7.88, 19.32], [-1.83, 3.61, 20.05], [-0.01, 1.48, 20.34], [-2.51, 7.44, 20.73], [-4.1, 7.46, 20.75], [-1.83, 6.03, 21.16], [-2.39, 4.27, 21.82], [1.06, 12.8, 21.82], [3.25, 8.53, 21.82], [3.33, 11.04, 22.48], [1.04, 9.61, 22.88], [2.62, 9.63, 22.87], [0.04, 6.94, 23.18], [-1.89, 5.13, 23.59], [3.25, 9.11, 24.31], [0.04, 2.58, 24.7], [-2.57, 5.26, 25.04], [0.99, 13.79, 25.0], [-2.02, 6.6, 25.87], [2.57, 8.46, 25.95], [0.9, 8.41, 25.78], [-1.98, 3.94, 25.87], [3.14, 10.02, 26.94], [1.0, 11.74, 27.13], [2.56, 11.57, 27.17], [-0.03, 5.52, 27.41], [-1.73, 3.62, 28.4], [1.93, 5.9, 41.36], [-3.23, 11.59, 41.36], [-0.65, 4.48, 41.32], [-0.64, 7.32, 39.27], [1.08, 4.48, 39.14], [-2.37, 4.48, 39.14], [1.93, 5.9, 36.92], [-3.22, 11.59, 36.92], [-0.64, 4.47, 36.92], [-0.65, 7.31, 34.93], [1.04, 4.45, 34.67], [-2.36, 4.45, 34.66], [2.03, 5.92, 32.54], [-3.26, 11.54, 32.39], [-0.68, 4.36, 32.41], [-0.65, 7.34, 30.96], [1.14, 4.72, 30.31], [-2.57, 4.74, 30.19], [-3.22, 8.74, 41.36], [-3.23, 5.9, 41.36], [-0.65, 15.86, 41.32], [-0.64, 1.63, 39.27], [-4.07, 7.32, 39.14], [2.79, 7.32, 39.14], [-3.22, 8.74, 36.92], [-3.22, 5.9, 36.92], [-0.64, 15.85, 36.92], [-0.64, 1.62, 34.67], [-4.14, 7.31, 34.67], [2.86, 7.36, 34.69], [-3.3, 8.75, 32.49], [-3.33, 5.88, 32.48], [-0.66, 15.92, 32.24], [-0.4, 1.73, 29.14], [-3.87, 7.36, 30.1], [2.55, 7.36, 29.97], [1.93, 11.59, 41.36], [1.93, 8.74, 41.36], [-0.65, 10.17, 41.32], [-0.64, 13.01, 39.27], [1.08, 10.17, 39.14], [-2.37, 10.17, 39.14], [1.93, 11.59, 36.92], [1.93, 8.74, 36.92], [-0.64, 10.16, 36.92], [-0.65, 13.01, 34.79], [1.08, 10.18, 34.67], [-2.35, 10.18, 34.68], [1.91, 11.56, 32.35], [2.0, 8.75, 32.45], [-0.64, 10.19, 32.46], [-0.78, 12.84, 30.62], [1.13, 9.93, 30.13], [-2.37, 9.88, 30.16]], "relaxed_positions_A": [[-2.17, 13.29, 6.64], [-0.14, 12.03, 7.38], [2.45, 5.61, 7.86], [0.86, 5.6, 8.06], [3.02, 7.14, 8.14], [-2.57, 8.61, 9.22], [-4.22, 8.64, 9.5], [-2.07, 13.23, 9.21], [-2.0, 10.5, 9.22], [0.94, 3.3, 9.98], [-2.62, 11.86, 9.98], [0.02, 14.41, 10.47], [3.29, 7.96, 10.83], [-1.98, 11.98, 11.48], [0.01, 10.12, 11.78], [2.62, 7.44, 12.24], [1.04, 7.46, 12.29], [3.33, 6.03, 12.63], [-2.39, 12.8, 13.29], [1.06, 4.27, 13.29], [-1.91, 8.53, 13.29], [-1.83, 11.04, 13.95], [-4.1, 9.61, 14.36], [-2.51, 9.63, 14.38], [-0.01, 15.59, 14.76], [-1.83, 13.46, 15.05], [-1.83, 9.19, 15.79], [-0.01, 11.32, 16.08], [2.64, 5.36, 16.46], [1.05, 5.34, 16.48], [3.33, 6.77, 16.89], [-2.39, 8.53, 17.55], [-4.09, 8.53, 17.55], [-1.91, 12.8, 17.55], [-1.83, 10.3, 18.21], [1.05, 3.19, 18.63], [-2.51, 11.71, 18.65], [-0.01, 14.28, 19.03], [3.33, 7.88, 19.32], [-1.83, 12.14, 20.05], [-0.01, 10.01, 20.34], [2.64, 7.44, 20.73], [1.05, 7.46, 20.75], [3.33, 6.03, 21.16], [-2.39, 12.8, 21.82], [1.06, 4.27, 21.82], [-1.91, 8.53, 21.82], [-1.83, 11.04, 22.48], [-4.12, 9.61, 22.85], [-2.53, 9.63, 22.88], [-0.02, 15.52, 23.25], [-1.91, 13.56, 23.59], [-1.9, 9.1, 24.3], [-0.02, 11.13, 24.77], [2.55, 5.23, 25.04], [0.96, 5.21, 25.02], [3.16, 6.63, 25.69], [-2.56, 8.52, 26.01], [-4.25, 8.5, 25.84], [-2.05, 12.53, 25.98], [-2.0, 10.1, 26.85], [1.03, 3.08, 27.4], [-2.52, 11.59, 27.33], [-0.05, 14.19, 27.35], [-1.71, 12.28, 28.52], [-2.17, 4.75, 6.64], [-0.14, 3.49, 7.38], [-2.71, 5.61, 7.86], [0.86, 14.14, 8.06], [-2.14, 7.14, 8.14], [2.59, 8.61, 9.22], [0.94, 8.64, 9.5], [-2.07, 4.7, 9.21], [3.16, 10.5, 9.22], [0.94, 11.83, 9.98], [2.53, 11.86, 9.98], [0.02, 5.88, 10.47], [-1.87, 7.96, 10.83], [-1.98, 3.44, 11.48], [0.01, 1.59, 11.78], [-2.54, 7.44, 12.24], [-4.11, 7.46, 12.29], [-1.83, 6.03, 12.63], [-2.39, 4.27, 13.29], [1.06, 12.8, 13.29], [3.25, 8.53, 13.29], [3.33, 11.04, 13.95], [1.05, 9.61, 14.36], [2.64, 9.63, 14.38], [-0.01, 7.06, 14.76], [-1.83, 4.93, 15.05], [3.33, 9.19, 15.79], [-0.01, 2.79, 16.08], [-2.51, 5.36, 16.46], [1.05, 13.88, 16.48], [-1.83, 6.77, 16.89], [2.76, 8.53, 17.55], [1.06, 8.53, 17.55], [-1.91, 4.27, 17.55], [3.33, 10.3, 18.21], [1.05, 11.73, 18.63], [2.64, 11.71, 18.65], [-0.01, 5.75, 19.03], [-1.83, 7.88, 19.32], [-1.83, 3.61, 20.05], [-0.01, 1.48, 20.34], [-2.51, 7.44, 20.73], [-4.1, 7.46, 20.75], [-1.83, 6.03, 21.16], [-2.39, 4.27, 21.82], [1.06, 12.8, 21.82], [3.25, 8.53, 21.82], [3.33, 11.04, 22.48], [1.04, 9.61, 22.86], [2.63, 9.63, 22.89], [0.0, 7.0, 23.27], [-1.89, 5.09, 23.56], [3.27, 9.12, 24.31], [0.04, 2.58, 24.76], [-2.58, 5.27, 25.01], [0.98, 13.79, 24.97], [-2.0, 6.63, 25.74], [2.58, 8.47, 26.0], [0.91, 8.44, 25.76], [-1.98, 3.99, 25.88], [3.16, 10.09, 26.88], [1.0, 11.78, 27.15], [2.57, 11.61, 27.18], [-0.08, 5.56, 27.41], [-1.71, 3.63, 28.4], [1.94, 5.91, 41.38], [-3.22, 11.6, 41.38], [-0.64, 4.49, 41.34], [-0.64, 7.33, 39.28], [1.09, 4.49, 39.16], [-2.36, 4.49, 39.15], [1.94, 5.91, 36.93], [-3.22, 11.6, 36.93], [-0.64, 4.48, 36.93], [-0.64, 7.32, 34.91], [1.05, 4.44, 34.66], [-2.36, 4.46, 34.65], [2.06, 5.92, 32.53], [-3.26, 11.54, 32.35], [-0.67, 4.34, 32.37], [-0.64, 7.31, 30.95], [1.17, 4.73, 30.28], [-2.58, 4.74, 30.17], [-3.22, 8.76, 41.38], [-3.22, 5.91, 41.38], [-0.64, 15.87, 41.34], [-0.64, 1.64, 39.28], [-4.07, 7.33, 39.16], [2.79, 7.34, 39.15], [-3.22, 8.75, 36.93], [-3.22, 5.91, 36.93], [-0.64, 15.86, 36.93], [-0.64, 1.64, 34.58], [-4.12, 7.33, 34.67], [2.87, 7.37, 34.68], [-3.3, 8.77, 32.45], [-3.33, 5.89, 32.47], [-0.64, 15.93, 32.22], [-0.37, 1.76, 29.11], [-3.75, 7.35, 30.03], [2.56, 7.37, 29.96], [1.94, 11.6, 41.38], [1.94, 8.75, 41.38], [-0.64, 10.18, 41.34], [-0.64, 13.02, 39.28], [1.09, 10.18, 39.16], [-2.36, 10.18, 39.15], [1.94, 11.6, 36.93], [1.94, 8.75, 36.93], [-0.64, 10.17, 36.93], [-0.65, 13.01, 34.78], [1.09, 10.2, 34.67], [-2.36, 10.19, 34.67], [1.91, 11.57, 32.33], [2.01, 8.77, 32.42], [-0.63, 10.17, 32.46], [-0.77, 12.84, 30.6], [1.09, 9.94, 30.1], [-2.3, 9.87, 30.12]], "largest_force_eV_per_A": 0.075}, "run_times": ["structure search with the learned potential PET-MAD and D3 (184 atoms): 445 s on 16 vCPUs (Intel Xeon).", "r²SCAN+rVV10 potentials and edges of a bulk crystal in our DFT code (26 atoms): 10 s on 16 vCPUs (AMD EPYC).", "HSE06 band edges of a bulk crystal in our DFT code (26 atoms): 10 s on 60 vCPUs (AMD EPYC).", "r²SCAN+rVV10 relaxation of a slab in our DFT code, 5 runs (54 to 184 atoms): 78 to 1,234 s each on 16 vCPUs (AMD EPYC).", "r²SCAN+rVV10 single point of a slab in our DFT code, 2 runs (184 atoms): 342 to 417 s each on 60 vCPUs (AMD EPYC, Intel Xeon).", "r²SCAN+rVV10 single point of a slab in our DFT code, 3 runs (54 to 130 atoms): 47 to 100 s each on 16 vCPUs (AMD EPYC)."]}